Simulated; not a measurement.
{"series": "Adsorption of substituted benzenes on Ru(0001), with a quarter layer of O in hcp hollows (2×2)", "what_changes": "the substituent", "about": "These values are gathered from the members' own records, and the series may have further members that aren't given here. A pair of members is compared in the methods that have both. The methods disagree on it if two put it in opposite orders, each by more than any stated margin, and it's otherwise too close to tell if one is within that margin. Signs are counted likewise. A percentage is null where the mean size is within the margin. Agreement between methods doesn't show that they're right.", "quantities": [{"quantity": "adsorption energy, in eV", "methods_and_checks": ["Plane-wave PAW DFT, with one adsorbate in a periodic slab's cell. A learned potential proposed the poses, r²SCAN+rVV10 relaxed the best, and the other functionals took its lowest structure, which they relaxed again on metals and left as it was elsewhere, so another form may be lower in them. Each value is for the lowest structure found in which the adsorbate stays whole, counted from the clean slab and the free adsorbate, and is negative for binding. A member that reacted in every start, or in effect in its lowest structure, is missing. Reactions weren't searched for and no barrier was calculated, so a member with no remark on a lower product may be only metastable too. Members can also differ in their cell, as each one's coverage shows, and unlike surfaces in their slab's thickness and in how fully they're ended."], "members": [{"member": "C6H6", "note": "1.0 per nm²; C bonded to the surface's Ru at 2.21 Å; its class is unchecked against measurements", "r²SCAN+rVV10": -1.16, "rev-vdW-DF2": -0.92, "vdW-DF2": -0.52}, {"member": "aniline", "note": "1.0 per nm²; N bonded to the surface's Ru at 2.23 Å, hydrogen-bonded; its class is unchecked against measurements", "r²SCAN+rVV10": -1.77, "rev-vdW-DF2": -1.56, "vdW-DF2": -1.25}, {"member": "phenol", "note": "1.0 per nm²; C bonded to the surface's Ru at 2.20 Å, hydrogen-bonded; its class is unchecked against measurements", "r²SCAN+rVV10": -1.24, "rev-vdW-DF2": -0.98, "vdW-DF2": -0.69}, {"member": "PhSH", "note": "1.0 per nm²; S bonded to the surface's Ru at 2.40 Å, hydrogen-bonded; the search also met a lower product of a reaction, at -2.68 eV in r²SCAN+rVV10; its class is unchecked against measurements", "r²SCAN+rVV10": -1.81, "rev-vdW-DF2": -1.6, "vdW-DF2": -1.17}, {"member": "benzaldehyde", "note": "1.0 per nm²; O bonded to the surface's Ru at 2.03 Å, with 2 Ru–O bonds of the slab opened; its class is unchecked against measurements", "r²SCAN+rVV10": -1.89, "rev-vdW-DF2": -1.62, "vdW-DF2": 0.59}], "agreement": {"margin": 0.05, "all methods": {"on_each_member's_sign": {"agree": 4, "disagree": 1}, "on_each_pair's_order": {"agree": 5, "disagree": 4, "too_close_to_tell": 1}}, "rev-vdW-DF2 against r²SCAN+rVV10": {"on_each_member's_sign": {"agree": 5, "disagree": 0}, "on_each_pair's_order": {"agree": 8, "disagree": 0, "too_close_to_tell": 2}, "mean_difference": 0.238, "mean_absolute_difference_as_percent_of_the_mean_size": 15.1, "mean_absolute_difference_in_changes_between_members_as_percent_of_their_mean_size": 8.4}, "vdW-DF2 against r²SCAN+rVV10": {"on_each_member's_sign": {"agree": 4, "disagree": 1}, "on_each_pair's_order": {"agree": 5, "disagree": 4, "too_close_to_tell": 1}, "mean_difference": 0.966, "mean_absolute_difference_as_percent_of_the_mean_size": 61.4, "mean_absolute_difference_in_changes_between_members_as_percent_of_their_mean_size": 197.5}}}]}